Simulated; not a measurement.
{"series": "Thermal ALD on TiSi(210) with SiH3CH3", "what_changes": "the metal's precursor", "about": "These values are gathered from the members' own records, and the series may have further members that aren't given here. A pair of members is compared in the methods that have both. The methods disagree on it if two put it in opposite orders, each by more than any stated margin, and it's otherwise too close to tell if one is within that margin. Signs are counted likewise. A percentage is null where the mean size is within the margin. Agreement between methods doesn't show that they're right.", "quantities": [{"quantity": "the lowest temperature at which the precursor by itself goes on depositing its metal, or a carbide, nitride, oxide or phosphide of it, in K", "methods_and_checks": ["Our own mean-field simulations of thermal ALD on one face of the film, every 25 °C from 50 to 650 °C, with rate constants from plane-wave DFT: rev-vdW-DF2's structures and vibrations, and each functional's single points. Doses are 10 Pa of the precursor for 2 s and 100 Pa of each co-reactant for 10 s. optB88-vdW is close kin to rev-vdW-DF2, and RPBE has no dispersion, which can give a molecule a false barrier to landing. The model has only the film's own surface and buries free carbon only where a quantity says so, so it can miss the decomposition that ends a real window. It assumes that by-products never return, so that an uphill cycle can run, that a dose of Si or B limits itself, and that just one layer of a compound film can react in a cycle, and mixes freely. It also assumes that H and a co-reactant's own species don't crowd the precursor's, though in DFT's layers they do. Many windows rest on that, so a note gives rev-vdW-DF2's value with shared crowding where it differs. Each cycle has its own list of steps, whose choice can change a carbon-bearing precursor's growth hundreds of times, and decide whether there is any. A full layer can jam, since a step's products need their whole size in it, which can give a false lack of growth. Growth can be very sensitive to those sizes: making one residue 7% smaller cut one cycle's a hundredfold, and giving fragments that differ only in H their own sizes, in place of one, moved some onsets by over 200 K, in several functionals alike. Growth counts as the film's where it's near its composition, the precursor doesn't go on depositing with its residues, and no one foreign solid stays favoured, with over one atom a nm² of its foreign elements on the face, through all the doses (in unlimited growth, the precursor's) of the last cycle, or of most of the last ones where they swing. One usually is after some dose, so a real film may be impure. Growth doesn't count as self-limited where a longer dose of the precursor, or of a co-reactant with Al or Zn, was found to raise the deposit steeply, to several layers. All four functionals put every checked deposition from a halide, a carbonyl or RuO4 too far uphill, by about half of its enthalpy's mean size, so a lack of growth, or etching, may be false even where they agree. This model missed our pass mark against published processes (70% of each outcome right, and temperatures within 50 K, better than guessing their median and 75% in order). So did an earlier version, whose cases guided its changes. It ran at its own doses, on flat faces, and is fitted to no case, but wasn't built blind to any. Growth counted, self-limited or not, at any temperature that the paper tried, unless one foreign solid stayed favoured. The figures are rev-vdW-DF2's. Its new cases are too few for a pass. Of 6 processes that grew the metal, it grew it in 3, but all of those are just old cases with one more dose. In 6 that grew an oxide or a nitride, it grew no metal, but nothing else either. For 7 precursors, its temperatures of decomposition were a mean 219 K from the published ones (42% of the absolute temperature; +162 K with its sign), or 120 K (23%; +40 K) if their carbon can become graphite, against 85 K for guessing their median. Many of the published ones are only upper bounds, and one is disputed. On the old cases, which are no test of the changes, it grew the metal in 19 of the 24 that did (RPBE in 4, and rev-vdW-DF2 in 2 if every adsorbate crowds every other), and wrongly in 3 of the 11 that didn't. It was off by 78 K (16%; +58 K) in 18 lowest reported temperatures of growth, against 47 K for guessing, and by 267 K (50%; +255 K) in 8 of decomposition, or 126 K (24%; +37 K) with graphite, against 86 K. Temperatures outside 50 to 650 °C count as those ends, and without graphite 9 of the 15 precursors didn't decompose below 650 °C. Most of the processes that grew the metal burn the ligands of Ru, Rh or Ir, and none confirms the model's growth from a chloride, or of a silicide or an aluminide. The model also missed our pass mark on published processes for Co, Cu, Ni, Pt, W and four nitrides, with no silicide or aluminide among them. They were listed beforehand, but the model was then changed after runs on closely related cycles, and a few weren't calculated. In rev-vdW-DF2 it grew the metal in 13 of 15 that did (7 if every adsorbate crowds every other, and 4 in RPBE), though two of those were only a Cu precursor's own decomposition. The count stayed at 13 until more of nitrogen's steps were added, which made it 14, but that came after these results had been seen, so the gain is no test. It grew the metal in just 2 of 12 more that had been set aside as poorer tests. It grew a conducting nitride in 2 of 10 that did, and only from 450 °C. Of 28 that gave an oxide, another nitride or nothing, it wrongly grew the conductor in 11 (4 with that crowding), and nothing in 14. With O₂ or O₃ as the only co-reactant, all 12 processes of Co, Cu, Ni and W really gave oxides, but it gave the metal in 7. It was off by a mean 122 K (23% of the absolute temperature; +89 K with its sign) in 11 lowest reported temperatures of growth, most of all on the nitrides, against 79 K for guessing their median. In 11 temperatures of decomposition, many only bounds and none on Cu or Ni, it was off by 264 K (51%; +264 K), or 135 K (26%; +84 K) with graphite, against 66 K. Those figures count as 650 °C the 2 that didn't grow below that, and the 7 that didn't decompose (1 with graphite)."], "members": [{"member": "Ti(C6H6)2", "note": "No temperature can be given in rev-vdW-DF2, r²SCAN+rVV10, optB88-vdW and RPBE. The precursor's carbon has no sink in the model's main runs, so any that stays shuts the face, and limits the growth by assumption. A lack of deposition by the precursor alone, or a window's upper end, is therefore no sign that it's stable. In the other limit, if its carbon can also become graphite with no barrier, which may be too easy, the precursor alone first goes on depositing at 425 °C in rev-vdW-DF2. Only bare C atoms and chains become graphite, so any other fragments can jam the face, and delay that by over 100 K."}, {"member": "Ti(CH3)2Cp2", "note": "No temperature can be given in rev-vdW-DF2, r²SCAN+rVV10 and RPBE. With shared crowding, 723 K. Any metal from the precursor by itself grows at this compound face's rates, though it would soon cover the face, so such growth may be false. The precursor's carbon has no sink in the model's main runs, so any that stays shuts the face, and limits the growth by assumption. A lack of deposition by the precursor alone, or a window's upper end, is therefore no sign that it's stable. In the other limit, if its carbon can also become graphite with no barrier, which may be too easy, the precursor alone first goes on depositing at 325 °C in rev-vdW-DF2. Only bare C atoms and chains become graphite, so any other fragments can jam the face, and delay that by over 100 K.", "optB88-vdW": 873.0}, {"member": "Ti(N(CH3)2)3Cp", "note": "No temperature can be given in rev-vdW-DF2, r²SCAN+rVV10, optB88-vdW and RPBE. The precursor's carbon has no sink in the model's main runs, so any that stays shuts the face, and limits the growth by assumption. A lack of deposition by the precursor alone, or a window's upper end, is therefore no sign that it's stable. In the other limit, if its carbon can also become graphite with no barrier, which may be too easy, the precursor alone first goes on depositing at 400 °C in rev-vdW-DF2. Only bare C atoms and chains become graphite, so any other fragments can jam the face, and delay that by over 100 K."}, {"member": "Ti(N(CH3)2)4", "note": "No temperature can be given in RPBE. With shared crowding, 498 K. Any metal from the precursor by itself grows at this compound face's rates, though it would soon cover the face, so such growth may be false. The precursor's carbon has no sink in the model's main runs, so any that stays shuts the face, and limits the growth by assumption. A lack of deposition by the precursor alone, or a window's upper end, is therefore no sign that it's stable. In the other limit, if its carbon can also become graphite with no barrier, which may be too easy, the precursor alone first goes on depositing at 200 °C in rev-vdW-DF2. Only bare C atoms and chains become graphite, so any other fragments can jam the face, and delay that by over 100 K.", "rev-vdW-DF2": 548.0, "r²SCAN+rVV10": 598.0, "optB88-vdW": 548.0}, {"member": "TiBr4", "note": "None up to 923 K in rev-vdW-DF2, r²SCAN+rVV10, optB88-vdW and RPBE."}, {"member": "TiCl4", "note": "None up to 923 K in rev-vdW-DF2, r²SCAN+rVV10, optB88-vdW and RPBE."}, {"member": "TiCpCl3", "note": "No temperature can be given in rev-vdW-DF2, r²SCAN+rVV10, optB88-vdW and RPBE. With shared crowding, 848 K. The precursor's carbon has no sink in the model's main runs, so any that stays shuts the face, and limits the growth by assumption. A lack of deposition by the precursor alone, or a window's upper end, is therefore no sign that it's stable. In the other limit, if its carbon can also become graphite with no barrier, which may be too easy, the precursor alone first goes on depositing at 350 °C in rev-vdW-DF2. Only bare C atoms and chains become graphite, so any other fragments can jam the face, and delay that by over 100 K."}, {"member": "TiI4", "note": "None up to 923 K in rev-vdW-DF2, r²SCAN+rVV10, optB88-vdW and RPBE."}]}, {"quantity": "the lowest temperature at which one dose of the precursor by itself leaves a C atom a nm² in broken ligands, in K", "methods_and_checks": ["Our own mean-field simulations of thermal ALD on one face of the film, every 25 °C from 50 to 650 °C, with rate constants from plane-wave DFT: rev-vdW-DF2's structures and vibrations, and each functional's single points. Doses are 10 Pa of the precursor for 2 s and 100 Pa of each co-reactant for 10 s. optB88-vdW is close kin to rev-vdW-DF2, and RPBE has no dispersion, which can give a molecule a false barrier to landing. The model has only the film's own surface and buries free carbon only where a quantity says so, so it can miss the decomposition that ends a real window. It assumes that by-products never return, so that an uphill cycle can run, that a dose of Si or B limits itself, and that just one layer of a compound film can react in a cycle, and mixes freely. It also assumes that H and a co-reactant's own species don't crowd the precursor's, though in DFT's layers they do. Many windows rest on that, so a note gives rev-vdW-DF2's value with shared crowding where it differs. Each cycle has its own list of steps, whose choice can change a carbon-bearing precursor's growth hundreds of times, and decide whether there is any. A full layer can jam, since a step's products need their whole size in it, which can give a false lack of growth. Growth can be very sensitive to those sizes: making one residue 7% smaller cut one cycle's a hundredfold, and giving fragments that differ only in H their own sizes, in place of one, moved some onsets by over 200 K, in several functionals alike. Growth counts as the film's where it's near its composition, the precursor doesn't go on depositing with its residues, and no one foreign solid stays favoured, with over one atom a nm² of its foreign elements on the face, through all the doses (in unlimited growth, the precursor's) of the last cycle, or of most of the last ones where they swing. One usually is after some dose, so a real film may be impure. Growth doesn't count as self-limited where a longer dose of the precursor, or of a co-reactant with Al or Zn, was found to raise the deposit steeply, to several layers. All four functionals put every checked deposition from a halide, a carbonyl or RuO4 too far uphill, by about half of its enthalpy's mean size, so a lack of growth, or etching, may be false even where they agree. This model missed our pass mark against published processes (70% of each outcome right, and temperatures within 50 K, better than guessing their median and 75% in order). So did an earlier version, whose cases guided its changes. It ran at its own doses, on flat faces, and is fitted to no case, but wasn't built blind to any. Growth counted, self-limited or not, at any temperature that the paper tried, unless one foreign solid stayed favoured. The figures are rev-vdW-DF2's. Its new cases are too few for a pass. Of 6 processes that grew the metal, it grew it in 3, but all of those are just old cases with one more dose. In 6 that grew an oxide or a nitride, it grew no metal, but nothing else either. For 7 precursors, its temperatures of decomposition were a mean 219 K from the published ones (42% of the absolute temperature; +162 K with its sign), or 120 K (23%; +40 K) if their carbon can become graphite, against 85 K for guessing their median. Many of the published ones are only upper bounds, and one is disputed. On the old cases, which are no test of the changes, it grew the metal in 19 of the 24 that did (RPBE in 4, and rev-vdW-DF2 in 2 if every adsorbate crowds every other), and wrongly in 3 of the 11 that didn't. It was off by 78 K (16%; +58 K) in 18 lowest reported temperatures of growth, against 47 K for guessing, and by 267 K (50%; +255 K) in 8 of decomposition, or 126 K (24%; +37 K) with graphite, against 86 K. Temperatures outside 50 to 650 °C count as those ends, and without graphite 9 of the 15 precursors didn't decompose below 650 °C. Most of the processes that grew the metal burn the ligands of Ru, Rh or Ir, and none confirms the model's growth from a chloride, or of a silicide or an aluminide. The model also missed our pass mark on published processes for Co, Cu, Ni, Pt, W and four nitrides, with no silicide or aluminide among them. They were listed beforehand, but the model was then changed after runs on closely related cycles, and a few weren't calculated. In rev-vdW-DF2 it grew the metal in 13 of 15 that did (7 if every adsorbate crowds every other, and 4 in RPBE), though two of those were only a Cu precursor's own decomposition. The count stayed at 13 until more of nitrogen's steps were added, which made it 14, but that came after these results had been seen, so the gain is no test. It grew the metal in just 2 of 12 more that had been set aside as poorer tests. It grew a conducting nitride in 2 of 10 that did, and only from 450 °C. Of 28 that gave an oxide, another nitride or nothing, it wrongly grew the conductor in 11 (4 with that crowding), and nothing in 14. With O₂ or O₃ as the only co-reactant, all 12 processes of Co, Cu, Ni and W really gave oxides, but it gave the metal in 7. It was off by a mean 122 K (23% of the absolute temperature; +89 K with its sign) in 11 lowest reported temperatures of growth, most of all on the nitrides, against 79 K for guessing their median. In 11 temperatures of decomposition, many only bounds and none on Cu or Ni, it was off by 264 K (51%; +264 K), or 135 K (26%; +84 K) with graphite, against 66 K. Those figures count as 650 °C the 2 that didn't grow below that, and the 7 that didn't decompose (1 with graphite)."], "members": [{"member": "Ti(C6H6)2", "note": "None up to 923 K in RPBE. Perhaps lower in rev-vdW-DF2, r²SCAN+rVV10 and optB88-vdW. The precursor's carbon has no sink in the model's main runs, so any that stays shuts the face, and limits the growth by assumption. A lack of deposition by the precursor alone, or a window's upper end, is therefore no sign that it's stable. In the other limit, if its carbon can also become graphite with no barrier, which may be too easy, the precursor alone first goes on depositing at 425 °C in rev-vdW-DF2. Only bare C atoms and chains become graphite, so any other fragments can jam the face, and delay that by over 100 K.", "rev-vdW-DF2": 323.0, "r²SCAN+rVV10": 323.0, "optB88-vdW": 323.0}, {"member": "Ti(CH3)2Cp2", "note": "None up to 923 K in RPBE. Perhaps lower in rev-vdW-DF2. With shared crowding, 373 K. Any metal from the precursor by itself grows at this compound face's rates, though it would soon cover the face, so such growth may be false. The precursor's carbon has no sink in the model's main runs, so any that stays shuts the face, and limits the growth by assumption. A lack of deposition by the precursor alone, or a window's upper end, is therefore no sign that it's stable. In the other limit, if its carbon can also become graphite with no barrier, which may be too easy, the precursor alone first goes on depositing at 325 °C in rev-vdW-DF2. Only bare C atoms and chains become graphite, so any other fragments can jam the face, and delay that by over 100 K.", "rev-vdW-DF2": 323.0, "r²SCAN+rVV10": 373.0, "optB88-vdW": 348.0}, {"member": "Ti(N(CH3)2)3Cp", "note": "None up to 923 K in RPBE. Perhaps lower in rev-vdW-DF2, r²SCAN+rVV10 and optB88-vdW. The precursor's carbon has no sink in the model's main runs, so any that stays shuts the face, and limits the growth by assumption. A lack of deposition by the precursor alone, or a window's upper end, is therefore no sign that it's stable. In the other limit, if its carbon can also become graphite with no barrier, which may be too easy, the precursor alone first goes on depositing at 400 °C in rev-vdW-DF2. Only bare C atoms and chains become graphite, so any other fragments can jam the face, and delay that by over 100 K.", "rev-vdW-DF2": 323.0, "r²SCAN+rVV10": 323.0, "optB88-vdW": 323.0}, {"member": "Ti(N(CH3)2)4", "note": "None up to 923 K in RPBE. Perhaps lower in rev-vdW-DF2 and optB88-vdW. With shared crowding, 398 K. Any metal from the precursor by itself grows at this compound face's rates, though it would soon cover the face, so such growth may be false. The precursor's carbon has no sink in the model's main runs, so any that stays shuts the face, and limits the growth by assumption. A lack of deposition by the precursor alone, or a window's upper end, is therefore no sign that it's stable. In the other limit, if its carbon can also become graphite with no barrier, which may be too easy, the precursor alone first goes on depositing at 200 °C in rev-vdW-DF2. Only bare C atoms and chains become graphite, so any other fragments can jam the face, and delay that by over 100 K.", "rev-vdW-DF2": 323.0, "r²SCAN+rVV10": 398.0, "optB88-vdW": 323.0}, {"member": "TiCpCl3", "note": "With shared crowding, 448 K. The precursor's carbon has no sink in the model's main runs, so any that stays shuts the face, and limits the growth by assumption. A lack of deposition by the precursor alone, or a window's upper end, is therefore no sign that it's stable. In the other limit, if its carbon can also become graphite with no barrier, which may be too easy, the precursor alone first goes on depositing at 350 °C in rev-vdW-DF2. Only bare C atoms and chains become graphite, so any other fragments can jam the face, and delay that by over 100 K.", "rev-vdW-DF2": 473.0, "r²SCAN+rVV10": 448.0, "optB88-vdW": 473.0, "RPBE": 748.0}], "agreement": {"margin": 25.0, "all methods but RPBE": {"on_each_member's_sign": {"agree": 5, "disagree": 0}, "on_each_pair's_order": {"agree": 4, "disagree": 0, "too_close_to_tell": 6}}, "all methods": {"on_each_member's_sign": {"agree": 5, "disagree": 0}, "on_each_pair's_order": {"agree": 4, "disagree": 0, "too_close_to_tell": 6}}, "r²SCAN+rVV10 against rev-vdW-DF2": {"on_each_member's_sign": {"agree": 5, "disagree": 0}, "on_each_pair's_order": {"agree": 4, "disagree": 0, "too_close_to_tell": 6}, "mean_difference": 20.0, "mean_absolute_difference_as_percent_of_the_mean_size": 8.5, "mean_absolute_difference_in_changes_between_members_as_percent_of_their_mean_size": 83.3}, "optB88-vdW against rev-vdW-DF2": {"on_each_member's_sign": {"agree": 5, "disagree": 0}, "on_each_pair's_order": {"agree": 4, "disagree": 0, "too_close_to_tell": 6}, "mean_difference": 5.0, "mean_absolute_difference_as_percent_of_the_mean_size": 1.4, "mean_absolute_difference_in_changes_between_members_as_percent_of_their_mean_size": 16.7}}}, {"quantity": "the lowest temperature at which the precursor by itself goes on depositing if its carbon can also become graphite with no barrier, in K", "methods_and_checks": ["Our own mean-field simulations of thermal ALD on one face of the film, every 25 °C from 50 to 650 °C, with rate constants from plane-wave DFT: rev-vdW-DF2's structures and vibrations, and each functional's single points. Doses are 10 Pa of the precursor for 2 s and 100 Pa of each co-reactant for 10 s. optB88-vdW is close kin to rev-vdW-DF2, and RPBE has no dispersion, which can give a molecule a false barrier to landing. The model has only the film's own surface and buries free carbon only where a quantity says so, so it can miss the decomposition that ends a real window. It assumes that by-products never return, so that an uphill cycle can run, that a dose of Si or B limits itself, and that just one layer of a compound film can react in a cycle, and mixes freely. It also assumes that H and a co-reactant's own species don't crowd the precursor's, though in DFT's layers they do. Many windows rest on that, so a note gives rev-vdW-DF2's value with shared crowding where it differs. Each cycle has its own list of steps, whose choice can change a carbon-bearing precursor's growth hundreds of times, and decide whether there is any. A full layer can jam, since a step's products need their whole size in it, which can give a false lack of growth. Growth can be very sensitive to those sizes: making one residue 7% smaller cut one cycle's a hundredfold, and giving fragments that differ only in H their own sizes, in place of one, moved some onsets by over 200 K, in several functionals alike. Growth counts as the film's where it's near its composition, the precursor doesn't go on depositing with its residues, and no one foreign solid stays favoured, with over one atom a nm² of its foreign elements on the face, through all the doses (in unlimited growth, the precursor's) of the last cycle, or of most of the last ones where they swing. One usually is after some dose, so a real film may be impure. Growth doesn't count as self-limited where a longer dose of the precursor, or of a co-reactant with Al or Zn, was found to raise the deposit steeply, to several layers. All four functionals put every checked deposition from a halide, a carbonyl or RuO4 too far uphill, by about half of its enthalpy's mean size, so a lack of growth, or etching, may be false even where they agree. This model missed our pass mark against published processes (70% of each outcome right, and temperatures within 50 K, better than guessing their median and 75% in order). So did an earlier version, whose cases guided its changes. It ran at its own doses, on flat faces, and is fitted to no case, but wasn't built blind to any. Growth counted, self-limited or not, at any temperature that the paper tried, unless one foreign solid stayed favoured. The figures are rev-vdW-DF2's. Its new cases are too few for a pass. Of 6 processes that grew the metal, it grew it in 3, but all of those are just old cases with one more dose. In 6 that grew an oxide or a nitride, it grew no metal, but nothing else either. For 7 precursors, its temperatures of decomposition were a mean 219 K from the published ones (42% of the absolute temperature; +162 K with its sign), or 120 K (23%; +40 K) if their carbon can become graphite, against 85 K for guessing their median. Many of the published ones are only upper bounds, and one is disputed. On the old cases, which are no test of the changes, it grew the metal in 19 of the 24 that did (RPBE in 4, and rev-vdW-DF2 in 2 if every adsorbate crowds every other), and wrongly in 3 of the 11 that didn't. It was off by 78 K (16%; +58 K) in 18 lowest reported temperatures of growth, against 47 K for guessing, and by 267 K (50%; +255 K) in 8 of decomposition, or 126 K (24%; +37 K) with graphite, against 86 K. Temperatures outside 50 to 650 °C count as those ends, and without graphite 9 of the 15 precursors didn't decompose below 650 °C. Most of the processes that grew the metal burn the ligands of Ru, Rh or Ir, and none confirms the model's growth from a chloride, or of a silicide or an aluminide. The model also missed our pass mark on published processes for Co, Cu, Ni, Pt, W and four nitrides, with no silicide or aluminide among them. They were listed beforehand, but the model was then changed after runs on closely related cycles, and a few weren't calculated. In rev-vdW-DF2 it grew the metal in 13 of 15 that did (7 if every adsorbate crowds every other, and 4 in RPBE), though two of those were only a Cu precursor's own decomposition. The count stayed at 13 until more of nitrogen's steps were added, which made it 14, but that came after these results had been seen, so the gain is no test. It grew the metal in just 2 of 12 more that had been set aside as poorer tests. It grew a conducting nitride in 2 of 10 that did, and only from 450 °C. Of 28 that gave an oxide, another nitride or nothing, it wrongly grew the conductor in 11 (4 with that crowding), and nothing in 14. With O₂ or O₃ as the only co-reactant, all 12 processes of Co, Cu, Ni and W really gave oxides, but it gave the metal in 7. It was off by a mean 122 K (23% of the absolute temperature; +89 K with its sign) in 11 lowest reported temperatures of growth, most of all on the nitrides, against 79 K for guessing their median. In 11 temperatures of decomposition, many only bounds and none on Cu or Ni, it was off by 264 K (51%; +264 K), or 135 K (26%; +84 K) with graphite, against 66 K. Those figures count as 650 °C the 2 that didn't grow below that, and the 7 that didn't decompose (1 with graphite)."], "members": [{"member": "Ti(C6H6)2", "note": "No temperature can be given in RPBE. The precursor's carbon has no sink in the model's main runs, so any that stays shuts the face, and limits the growth by assumption. A lack of deposition by the precursor alone, or a window's upper end, is therefore no sign that it's stable. In the other limit, if its carbon can also become graphite with no barrier, which may be too easy, the precursor alone first goes on depositing at 425 °C in rev-vdW-DF2. Only bare C atoms and chains become graphite, so any other fragments can jam the face, and delay that by over 100 K.", "rev-vdW-DF2": 698.0, "r²SCAN+rVV10": 698.0, "optB88-vdW": 648.0}, {"member": "Ti(CH3)2Cp2", "note": "No temperature can be given in RPBE. Any metal from the precursor by itself grows at this compound face's rates, though it would soon cover the face, so such growth may be false. The precursor's carbon has no sink in the model's main runs, so any that stays shuts the face, and limits the growth by assumption. A lack of deposition by the precursor alone, or a window's upper end, is therefore no sign that it's stable. In the other limit, if its carbon can also become graphite with no barrier, which may be too easy, the precursor alone first goes on depositing at 325 °C in rev-vdW-DF2. Only bare C atoms and chains become graphite, so any other fragments can jam the face, and delay that by over 100 K.", "rev-vdW-DF2": 598.0, "r²SCAN+rVV10": 623.0, "optB88-vdW": 598.0}, {"member": "Ti(N(CH3)2)3Cp", "note": "No temperature can be given in RPBE. With shared crowding, 648 K. The precursor's carbon has no sink in the model's main runs, so any that stays shuts the face, and limits the growth by assumption. A lack of deposition by the precursor alone, or a window's upper end, is therefore no sign that it's stable. In the other limit, if its carbon can also become graphite with no barrier, which may be too easy, the precursor alone first goes on depositing at 400 °C in rev-vdW-DF2. Only bare C atoms and chains become graphite, so any other fragments can jam the face, and delay that by over 100 K.", "rev-vdW-DF2": 673.0, "r²SCAN+rVV10": 873.0, "optB88-vdW": 548.0}, {"member": "Ti(N(CH3)2)4", "note": "No temperature can be given in RPBE. With shared crowding, 498 K. Any metal from the precursor by itself grows at this compound face's rates, though it would soon cover the face, so such growth may be false. The precursor's carbon has no sink in the model's main runs, so any that stays shuts the face, and limits the growth by assumption. A lack of deposition by the precursor alone, or a window's upper end, is therefore no sign that it's stable. In the other limit, if its carbon can also become graphite with no barrier, which may be too easy, the precursor alone first goes on depositing at 200 °C in rev-vdW-DF2. Only bare C atoms and chains become graphite, so any other fragments can jam the face, and delay that by over 100 K.", "rev-vdW-DF2": 473.0, "r²SCAN+rVV10": 523.0, "optB88-vdW": 498.0}, {"member": "TiCpCl3", "note": "The precursor's carbon has no sink in the model's main runs, so any that stays shuts the face, and limits the growth by assumption. A lack of deposition by the precursor alone, or a window's upper end, is therefore no sign that it's stable. In the other limit, if its carbon can also become graphite with no barrier, which may be too easy, the precursor alone first goes on depositing at 350 °C in rev-vdW-DF2. Only bare C atoms and chains become graphite, so any other fragments can jam the face, and delay that by over 100 K.", "rev-vdW-DF2": 623.0, "r²SCAN+rVV10": 648.0, "optB88-vdW": 623.0, "RPBE": 773.0}], "agreement": {"margin": 25.0, "all methods but RPBE": {"on_each_member's_sign": {"agree": 5, "disagree": 0}, "on_each_pair's_order": {"agree": 5, "disagree": 3, "too_close_to_tell": 2}}, "all methods": {"on_each_member's_sign": {"agree": 5, "disagree": 0}, "on_each_pair's_order": {"agree": 5, "disagree": 3, "too_close_to_tell": 2}}, "r²SCAN+rVV10 against rev-vdW-DF2": {"on_each_member's_sign": {"agree": 5, "disagree": 0}, "on_each_pair's_order": {"agree": 8, "disagree": 0, "too_close_to_tell": 2}, "mean_difference": 60.0, "mean_absolute_difference_as_percent_of_the_mean_size": 9.8, "mean_absolute_difference_in_changes_between_members_as_percent_of_their_mean_size": 81.0}, "optB88-vdW against rev-vdW-DF2": {"on_each_member's_sign": {"agree": 5, "disagree": 0}, "on_each_pair's_order": {"agree": 5, "disagree": 2, "too_close_to_tell": 3}, "mean_difference": -30.0, "mean_absolute_difference_as_percent_of_the_mean_size": 6.5, "mean_absolute_difference_in_changes_between_members_as_percent_of_their_mean_size": 66.7}}}, {"quantity": "the width of the film's window of self-limited growth up to 400 °C, in K (25 for each temperature in it)", "methods_and_checks": ["Our own mean-field simulations of thermal ALD on one face of the film, every 25 °C from 50 to 650 °C, with rate constants from plane-wave DFT: rev-vdW-DF2's structures and vibrations, and each functional's single points. Doses are 10 Pa of the precursor for 2 s and 100 Pa of each co-reactant for 10 s. optB88-vdW is close kin to rev-vdW-DF2, and RPBE has no dispersion, which can give a molecule a false barrier to landing. The model has only the film's own surface and buries free carbon only where a quantity says so, so it can miss the decomposition that ends a real window. It assumes that by-products never return, so that an uphill cycle can run, that a dose of Si or B limits itself, and that just one layer of a compound film can react in a cycle, and mixes freely. It also assumes that H and a co-reactant's own species don't crowd the precursor's, though in DFT's layers they do. Many windows rest on that, so a note gives rev-vdW-DF2's value with shared crowding where it differs. Each cycle has its own list of steps, whose choice can change a carbon-bearing precursor's growth hundreds of times, and decide whether there is any. A full layer can jam, since a step's products need their whole size in it, which can give a false lack of growth. Growth can be very sensitive to those sizes: making one residue 7% smaller cut one cycle's a hundredfold, and giving fragments that differ only in H their own sizes, in place of one, moved some onsets by over 200 K, in several functionals alike. Growth counts as the film's where it's near its composition, the precursor doesn't go on depositing with its residues, and no one foreign solid stays favoured, with over one atom a nm² of its foreign elements on the face, through all the doses (in unlimited growth, the precursor's) of the last cycle, or of most of the last ones where they swing. One usually is after some dose, so a real film may be impure. Growth doesn't count as self-limited where a longer dose of the precursor, or of a co-reactant with Al or Zn, was found to raise the deposit steeply, to several layers. All four functionals put every checked deposition from a halide, a carbonyl or RuO4 too far uphill, by about half of its enthalpy's mean size, so a lack of growth, or etching, may be false even where they agree. This model missed our pass mark against published processes (70% of each outcome right, and temperatures within 50 K, better than guessing their median and 75% in order). So did an earlier version, whose cases guided its changes. It ran at its own doses, on flat faces, and is fitted to no case, but wasn't built blind to any. Growth counted, self-limited or not, at any temperature that the paper tried, unless one foreign solid stayed favoured. The figures are rev-vdW-DF2's. Its new cases are too few for a pass. Of 6 processes that grew the metal, it grew it in 3, but all of those are just old cases with one more dose. In 6 that grew an oxide or a nitride, it grew no metal, but nothing else either. For 7 precursors, its temperatures of decomposition were a mean 219 K from the published ones (42% of the absolute temperature; +162 K with its sign), or 120 K (23%; +40 K) if their carbon can become graphite, against 85 K for guessing their median. Many of the published ones are only upper bounds, and one is disputed. On the old cases, which are no test of the changes, it grew the metal in 19 of the 24 that did (RPBE in 4, and rev-vdW-DF2 in 2 if every adsorbate crowds every other), and wrongly in 3 of the 11 that didn't. It was off by 78 K (16%; +58 K) in 18 lowest reported temperatures of growth, against 47 K for guessing, and by 267 K (50%; +255 K) in 8 of decomposition, or 126 K (24%; +37 K) with graphite, against 86 K. Temperatures outside 50 to 650 °C count as those ends, and without graphite 9 of the 15 precursors didn't decompose below 650 °C. Most of the processes that grew the metal burn the ligands of Ru, Rh or Ir, and none confirms the model's growth from a chloride, or of a silicide or an aluminide. The model also missed our pass mark on published processes for Co, Cu, Ni, Pt, W and four nitrides, with no silicide or aluminide among them. They were listed beforehand, but the model was then changed after runs on closely related cycles, and a few weren't calculated. In rev-vdW-DF2 it grew the metal in 13 of 15 that did (7 if every adsorbate crowds every other, and 4 in RPBE), though two of those were only a Cu precursor's own decomposition. The count stayed at 13 until more of nitrogen's steps were added, which made it 14, but that came after these results had been seen, so the gain is no test. It grew the metal in just 2 of 12 more that had been set aside as poorer tests. It grew a conducting nitride in 2 of 10 that did, and only from 450 °C. Of 28 that gave an oxide, another nitride or nothing, it wrongly grew the conductor in 11 (4 with that crowding), and nothing in 14. With O₂ or O₃ as the only co-reactant, all 12 processes of Co, Cu, Ni and W really gave oxides, but it gave the metal in 7. It was off by a mean 122 K (23% of the absolute temperature; +89 K with its sign) in 11 lowest reported temperatures of growth, most of all on the nitrides, against 79 K for guessing their median. In 11 temperatures of decomposition, many only bounds and none on Cu or Ni, it was off by 264 K (51%; +264 K), or 135 K (26%; +84 K) with graphite, against 66 K. Those figures count as 650 °C the 2 that didn't grow below that, and the 7 that didn't decompose (1 with graphite)."], "members": [{"member": "Ti(C6H6)2", "note": "The precursor's carbon has no sink in the model's main runs, so any that stays shuts the face, and limits the growth by assumption. A lack of deposition by the precursor alone, or a window's upper end, is therefore no sign that it's stable. In the other limit, if its carbon can also become graphite with no barrier, which may be too easy, the precursor alone first goes on depositing at 425 °C in rev-vdW-DF2. Only bare C atoms and chains become graphite, so any other fragments can jam the face, and delay that by over 100 K.", "rev-vdW-DF2": 0.0, "r²SCAN+rVV10": 0.0, "optB88-vdW": 0.0, "RPBE": 0.0}, {"member": "Ti(CH3)2Cp2", "note": "Any metal from the precursor by itself grows at this compound face's rates, though it would soon cover the face, so such growth may be false. The precursor's carbon has no sink in the model's main runs, so any that stays shuts the face, and limits the growth by assumption. A lack of deposition by the precursor alone, or a window's upper end, is therefore no sign that it's stable. In the other limit, if its carbon can also become graphite with no barrier, which may be too easy, the precursor alone first goes on depositing at 325 °C in rev-vdW-DF2. Only bare C atoms and chains become graphite, so any other fragments can jam the face, and delay that by over 100 K.", "rev-vdW-DF2": 0.0, "r²SCAN+rVV10": 0.0, "optB88-vdW": 0.0, "RPBE": 0.0}, {"member": "Ti(N(CH3)2)3Cp", "note": "The precursor's carbon has no sink in the model's main runs, so any that stays shuts the face, and limits the growth by assumption. A lack of deposition by the precursor alone, or a window's upper end, is therefore no sign that it's stable. In the other limit, if its carbon can also become graphite with no barrier, which may be too easy, the precursor alone first goes on depositing at 400 °C in rev-vdW-DF2. Only bare C atoms and chains become graphite, so any other fragments can jam the face, and delay that by over 100 K.", "rev-vdW-DF2": 0.0, "r²SCAN+rVV10": 0.0, "optB88-vdW": 0.0, "RPBE": 0.0}, {"member": "Ti(N(CH3)2)4", "note": "Any metal from the precursor by itself grows at this compound face's rates, though it would soon cover the face, so such growth may be false. The precursor's carbon has no sink in the model's main runs, so any that stays shuts the face, and limits the growth by assumption. A lack of deposition by the precursor alone, or a window's upper end, is therefore no sign that it's stable. In the other limit, if its carbon can also become graphite with no barrier, which may be too easy, the precursor alone first goes on depositing at 200 °C in rev-vdW-DF2. Only bare C atoms and chains become graphite, so any other fragments can jam the face, and delay that by over 100 K.", "rev-vdW-DF2": 0.0, "r²SCAN+rVV10": 0.0, "optB88-vdW": 0.0, "RPBE": 0.0}, {"member": "TiBr4", "rev-vdW-DF2": 0.0, "r²SCAN+rVV10": 0.0, "optB88-vdW": 0.0, "RPBE": 0.0}, {"member": "TiCl4", "rev-vdW-DF2": 0.0, "r²SCAN+rVV10": 0.0, "optB88-vdW": 0.0, "RPBE": 0.0}, {"member": "TiCpCl3", "note": "The precursor's carbon has no sink in the model's main runs, so any that stays shuts the face, and limits the growth by assumption. A lack of deposition by the precursor alone, or a window's upper end, is therefore no sign that it's stable. In the other limit, if its carbon can also become graphite with no barrier, which may be too easy, the precursor alone first goes on depositing at 350 °C in rev-vdW-DF2. Only bare C atoms and chains become graphite, so any other fragments can jam the face, and delay that by over 100 K. ", "rev-vdW-DF2": 0.0, "r²SCAN+rVV10": 0.0, "optB88-vdW": 0.0, "RPBE": 0.0}, {"member": "TiI4", "rev-vdW-DF2": 0.0, "r²SCAN+rVV10": 0.0, "optB88-vdW": 0.0, "RPBE": 0.0}], "agreement": {"margin": 25.0, "all methods but RPBE": {"on_each_member's_sign": {"agree": 0, "disagree": 0, "too_close_to_tell": 8}, "on_each_pair's_order": {"agree": 0, "disagree": 0, "too_close_to_tell": 28}}, "all methods": {"on_each_member's_sign": {"agree": 0, "disagree": 0, "too_close_to_tell": 8}, "on_each_pair's_order": {"agree": 0, "disagree": 0, "too_close_to_tell": 28}}, "r²SCAN+rVV10 against rev-vdW-DF2": {"on_each_member's_sign": {"agree": 0, "disagree": 0, "too_close_to_tell": 8}, "on_each_pair's_order": {"agree": 0, "disagree": 0, "too_close_to_tell": 28}, "mean_difference": 0.0, "mean_absolute_difference_as_percent_of_the_mean_size": null, "mean_absolute_difference_in_changes_between_members_as_percent_of_their_mean_size": null}, "optB88-vdW against rev-vdW-DF2": {"on_each_member's_sign": {"agree": 0, "disagree": 0, "too_close_to_tell": 8}, "on_each_pair's_order": {"agree": 0, "disagree": 0, "too_close_to_tell": 28}, "mean_difference": 0.0, "mean_absolute_difference_as_percent_of_the_mean_size": null, "mean_absolute_difference_in_changes_between_members_as_percent_of_their_mean_size": null}, "RPBE against rev-vdW-DF2": {"on_each_member's_sign": {"agree": 0, "disagree": 0, "too_close_to_tell": 8}, "on_each_pair's_order": {"agree": 0, "disagree": 0, "too_close_to_tell": 28}, "mean_difference": 0.0, "mean_absolute_difference_as_percent_of_the_mean_size": null, "mean_absolute_difference_in_changes_between_members_as_percent_of_their_mean_size": null}}}]}